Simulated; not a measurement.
{"film": "amorphous In–Ga–Zn oxide (In:Ga:Zn = 5:1:6)", "defect": "an oxygen vacancy", "series": "Oxygen vacancies in amorphous In–Ga–Zn oxide (In:Ga:Zn = 5:1:6), from site to site", "method": "Plane-wave PAW DFT in our DFT code, at the one k-point (¼, ¼, ¼) and at the film's own fixed lattice. r²SCAN found the structures, with the middle of a smooth cutoff at 330 eV in the searches and then at 540 eV. HSE06, DD-PBE0 and HISS are single points at those structures, at 510 eV. DD-PBE0 has 1/ε∞ = 0.256 of exact exchange, by the film's calculated ε∞, and HISS is a double range-separated hybrid. An even number of electrons was relaxed without spin, and then tested for a lower magnetic state in r²SCAN, but in the hybrids only at saddles with a narrow gap. \"HSE06, relaxed\" is no single point, but has each structure converged again in HSE06. At each charge DFT relaxed starting structures about the site, and for a full shell that stayed there a learned potential proposed more. The lowest form at the site was taken, which needn't be the lowest in the cell. Where hops were searched, it then settled, step by step, into any lower minimum that it reaches with its electrons kept, either over less than 0.2 eV or, if that minimum is no hop away, by a way no higher than its lowest hop. Values are for the settled form unless they say otherwise. A vacancy lies at that O site of the perfect film which is left over when all O are matched to those by the least movement, so it can move while trapped electrons stay on some of the same metals. An ionised one often settles at another site, and its main level then includes that move. Annealing, which wasn't done, would let an ionised one find lower sites and the glass close up further about it, and so raise its levels. A hop moves an O or H by over 1.5 Å to another site, or changes what an H is bonded to. It keeps any trapped electrons at every minimum and saddle on its way, and in r²SCAN has a barrier back of at least 0.15 eV. Its barrier is r²SCAN's highest saddle over the start, with no zero-point energy or correction for images. Where it has several, those within 0.1 eV of that one were tested too, and some lower ones, as where its prefactor is large. Its rate adds the waiting time over any of them that lengthens the wait by a quarter or more in some method. An untested one may still be the slowest. A rate is along that one way, and counts no time in any minimum but the start. A hop's end may fall further. A single hop may be undone, so these aren't the activation energies of diffusion. Climbing-image nudged elastic bands (NEBs) ran towards the likeliest neighbouring minima. A saddle was sought at each hump, and any that converged was relaxed down both sides, until saddles, or NEBs with no hump, joined the two ends, or a few rounds had run. The lowest hops found are given, with each sort of end in turn. Rates are from harmonic transition-state theory with quantum modes and no thermal expansion, times Skodje and Truhlar's tunnelling factor for a parabolic barrier. A prefactor is one saddle's rate divided by exp(−barrier/kT), so it includes the zero-point energy, which the barrier leaves out. Every method's rate has r²SCAN's prefactor, in which any other mode within 15 cm⁻¹ of zero counts as 15. The modes are the whole cell's, at the lower cutoff. Structures and charges are r²SCAN's. In, Ga and Zn count as bonded to O within 2.65, 2.35 and 2.5 Å, and to H within 2.45, 2.2 and 2.25. A bond to O is broken or made if it passes that by 0.15 Å on both sides. Coordinates are in Å from the O, the vacant site, the H or the middle of two H.", "film's_making": "The film is modelled by 7 cubic, periodic and stoichiometric cells of 162 atoms, with no surface and no hydrogen of their own. A learned potential cooled each from a melt, at 10 K/ps from 1,900 to 700 K, at no pressure. 1 more of this film's cells was dropped for beginning to crystallise. r²SCAN relaxed the cells to zero pressure, though a cube keeps a shear stress of about 1 GPa, and aged them: it put a vacancy (neutral, and +2) or a proton at each O, or a hydride beside each metal atom, relaxed, undid that and relaxed again, and kept any form that was over 0.04 eV lower with no O–O or metal–metal bond. A wider search can still find lower ones. A sputtered or ALD film isn't made so, and its structure may differ.", "known_errors": "At 34 sites r²SCAN's search was repeated with twice the effort and another seed. Of their 50 lowest barriers, 37 stayed within 0.05 eV. The rest moved by a median of 24%, and three several-fold, mostly as the defect began in another form. At the full cutoff and with opposite finite differences, 12 hops' r²SCAN prefactors moved by 0.08 of a decade (root mean square; 20%), but the harmonic approximation itself wasn't tested. Converged again in cells eight times as large, in r²SCAN at the lower cutoff, 61 barriers moved by 0.10 eV (root mean square; 12% of their mean), and most where the defect rearranges the film widely. Nine more had saddles whose filled level lay over r²SCAN's conduction edge or within 0.3 eV of it, and at least four of those ionised. Even with their electrons kept at the defect, the nine fell by 25% on average (17% in HSE06 at those structures), and two by over 75%. At the same structures, 31 r²SCAN barriers differed in VASP by 0.05 eV (root mean square; 6%). Against the RPA at the same structures, 36 barriers of defects with H were on average 12% lower in r²SCAN, and 7 to 8% in HSE06 and DD-PBE0, while HISS's scattered by 12%. For 24 of bare vacancies, the root mean square difference was 5% in HSE06 and DD-PBE0, 10% in r²SCAN and 14% in HISS. ", "lab_check": "We found no measured barrier or rate that is known to be this defect's, so these values are unchecked. Models of films' anneals and transistors' drift that were built on like calculations have missed their tests against measurements.", "cell": {"atoms": "In30 Ga6 Zn36 O90", "side_Å": 12.73, "film's_density_g/cm³": 6.14}, "site": "cell 7, site 139 (InGaZn2), an O that was chosen at random, apart from its cell's others, but its defect then led to a lower form of the cell, in which it needn't be a typical one", "charges": [{"charge": "+2", "start": {"vacant_O_site_in_the_perfect_film": {"its_metals_(and_how_many_O_each_has)": "Ga at 1.84 Å (4 O), Zn at 1.92 Å (4 O), Zn at 1.96 Å (4 O), In at 2.46 Å (6 O)", "Bader_charge_e": -1.33, "electron's_potential_energy_over_the_mean_at_O_eV": -0.33}}, "search": "13 relaxations at neighbouring places, 30 NEBs and 34 saddles", "hops": [{"hop": "the vacancy moves", "saddles_on_the_way": 3, "at_the_highest": "a rearrangement on the way", "film's_change": {"furthest_move": "O by 2.73 Å", "move_over_0.5_Å": "10 O, 5 Zn and 1 Ga", "bonds_broken": "6 In–O, 1 Ga–O and 11 Zn–O", "bonds_made": "5 In–O, 1 Ga–O and 10 Zn–O"}, "saddle": {"its_unstable_mode_moves_most": "In", "moving_O's_metals": "Ga at 1.82 Å (4 O), Zn at 1.92 Å (4 O), Zn at 1.99 Å (5 O)", "atoms_within_3.5_Å_of_the_moving_O_xyz": "O 0.00 0.00 0.00; Ga 1.20 -1.22 -0.62; Zn -1.31 -1.04 0.96; Zn -1.14 1.45 -0.75; O -0.02 -2.29 -1.61; Zn -0.66 -0.66 -2.66; O 2.57 -0.11 -1.21; O -1.12 -0.08 2.65; O 0.30 2.91 -0.73; Zn 2.02 2.00 -1.25; O -2.01 2.22 1.00; Zn 0.69 0.17 3.12; O -0.99 1.23 -2.82; O 2.02 -2.50 0.46; O -2.81 -1.88 0.07; O -3.06 1.18 -1.13", "imaginary_wavenumber_cm⁻¹": 44}, "end": {"metals_about_the_emptied_site": "In3Zn"}, "end_over_the_start_eV": {"r²SCAN": -1.22, "HSE06": -1.27, "DD-PBE0": -1.28, "HISS": -1.38, "HSE06, relaxed": -1.29}, "barrier_eV": {"r²SCAN": 0.71, "HSE06": 0.75, "DD-PBE0": 0.75, "HISS": 0.73, "HSE06, relaxed": 0.75}, "barrier's_range_across_methods": {"eV": 0.05, "percent_of_their_mean": 7}, "zero-point_change_eV": 0.0, "other_saddles_that_slow_it": [{"over_r²SCAN's_highest_eV": {"r²SCAN": -0.06, "HSE06": -0.02, "DD-PBE0": -0.02, "HISS": 0.07}, "imaginary_wavenumber_cm⁻¹": 135, "zero-point_change_eV": -0.03, "prefactor_THz": {"100 °C": 7.4, "250 °C": 6.7, "400 °C": 6.5}}], "rates": {"100 °C": {"prefactor_THz": 15.0, "log10_of_the_rate_per_second": {"r²SCAN": 3.5, "HSE06": 2.7, "DD-PBE0": 2.7, "HISS": 2.0, "HSE06, relaxed": 2.7}, "range_in_decades": 1.5}, "250 °C": {"prefactor_THz": 17.0, "log10_of_the_rate_per_second": {"r²SCAN": 6.2, "HSE06": 5.5, "DD-PBE0": 5.5, "HISS": 5.1, "HSE06, relaxed": 5.6}, "range_in_decades": 1.2}, "400 °C": {"prefactor_THz": 17.0, "log10_of_the_rate_per_second": {"r²SCAN": 7.7, "HSE06": 7.1, "DD-PBE0": 7.1, "HISS": 6.7, "HSE06, relaxed": 7.2}, "range_in_decades": 0.9}}, "notes": ["Its rates count the other saddle given too, while the barrier and the prefactor beside them are those of r²SCAN's highest alone. A height over it is from single points at both saddles, as the search left them, with spin tested only at a narrow gap. Relaxed HSE06 takes HSE06's."]}, {"hop": "the vacancy moves", "saddles_on_the_way": 2, "film's_change": {"furthest_move": "O by 2.10 Å", "move_over_0.5_Å": "8 O, 4 Zn, 2 Ga and 2 In", "bonds_broken": "4 In–O, 2 Ga–O and 9 Zn–O", "bonds_made": "3 In–O, 2 Ga–O and 6 Zn–O"}, "saddle": {"its_unstable_mode_moves_most": "Ga", "moving_O's_metals": "Zn at 1.88 Å (4 O), Zn at 2.01 Å (5 O), In at 2.08 Å (5 O), Ga at 2.20 Å (5 O)", "atoms_within_3.5_Å_of_the_moving_O_xyz": "O 0.00 0.00 0.00; Zn 0.33 1.65 -0.85; Zn -1.05 -0.46 1.65; In -0.67 -1.61 -1.13; Ga 1.81 0.21 1.24; O 0.88 -1.13 2.15; O 1.82 1.99 0.75; O -2.50 -1.40 0.13; O -2.18 1.21 1.50; O 2.95 -0.43 -0.06; O 1.16 1.21 -2.50; Zn -3.09 0.51 0.00; O -0.24 -3.15 0.14; O 0.76 -1.93 -2.56; O -0.61 3.23 -0.45; Zn 2.94 0.57 -1.76"}, "end": {"metals_about_the_emptied_site": "InGaZn2"}, "end_over_the_start_eV": {"r²SCAN": -0.17, "HSE06": -0.28, "DD-PBE0": -0.29, "HISS": -0.48, "HSE06, relaxed": -0.29}, "barrier_eV": {"r²SCAN": 0.71, "HSE06": 0.7, "DD-PBE0": 0.69, "HISS": 0.55, "HSE06, relaxed": 0.7}, "barrier's_range_across_methods": {"eV": 0.17, "percent_of_their_mean": 25}, "notes": ["It has no rates, as the start or the saddle has another imaginary mode, or the saddle none."]}, {"hop": "the vacancy moves", "saddles_on_the_way": 2, "film's_change": {"furthest_move": "O by 2.39 Å", "move_over_0.5_Å": "5 O, 1 Ga and 1 Zn", "bonds_broken": "4 In–O, 1 Ga–O and 3 Zn–O", "bonds_made": "2 In–O, 1 Ga–O and 2 Zn–O"}, "saddle": {"its_unstable_mode_moves_most": "O", "moving_O's_metals": "Zn at 1.86 Å (4 O), In at 2.03 Å (5 O)", "atoms_within_3.5_Å_of_the_moving_O_xyz": "O 0.00 0.00 0.00; Zn -0.58 1.63 0.67; In 1.87 -0.70 -0.37; O -2.58 0.98 0.18; O 0.78 -1.67 -2.08; O -2.17 -1.81 -0.48; Zn -0.56 -2.63 -1.07; In -2.44 -0.67 1.44; Zn 1.64 0.22 2.43; Zn -2.55 0.00 -1.47; O 2.03 -1.70 1.43; O 2.76 0.93 0.78; Ga -0.12 -0.34 -3.01; O 0.42 1.73 2.45; O -1.48 0.91 -2.81", "imaginary_wavenumber_cm⁻¹": 112}, "end": {"metals_about_the_emptied_site": "In3Zn2"}, "end_over_the_start_eV": {"r²SCAN": -0.8, "HSE06": -0.92, "DD-PBE0": -0.93, "HISS": -1.22, "HSE06, relaxed": -0.91}, "barrier_eV": {"r²SCAN": 0.91, "HSE06": 0.9, "DD-PBE0": 0.9, "HISS": 0.79, "HSE06, relaxed": 0.91}, "barrier's_range_across_methods": {"eV": 0.12, "percent_of_their_mean": 14}, "zero-point_change_eV": 0.05, "rates": {"100 °C": {"prefactor_THz": 0.24, "log10_of_the_rate_per_second": {"r²SCAN": -0.9, "HSE06": -0.8, "DD-PBE0": -0.8, "HISS": 0.8, "HSE06, relaxed": -0.9}, "range_in_decades": 1.7}, "250 °C": {"prefactor_THz": 0.32, "log10_of_the_rate_per_second": {"r²SCAN": 2.7, "HSE06": 2.8, "DD-PBE0": 2.8, "HISS": 3.9, "HSE06, relaxed": 2.8}, "range_in_decades": 1.2}, "400 °C": {"prefactor_THz": 0.35, "log10_of_the_rate_per_second": {"r²SCAN": 4.7, "HSE06": 4.8, "DD-PBE0": 4.8, "HISS": 5.7, "HSE06, relaxed": 4.8}, "range_in_decades": 0.9}}}]}, {"charge": "0", "start": {"vacant_O_site_in_the_perfect_film": {"its_metals_(and_how_many_O_each_has)": "Ga at 1.84 Å (4 O), Zn at 1.92 Å (4 O), Zn at 1.96 Å (4 O), In at 2.46 Å (6 O)", "Bader_charge_e": -1.33, "electron's_potential_energy_over_the_mean_at_O_eV": -0.33}, "trapped_electrons": {"in_a_bond_whose_level_is_mixed_with_r²SCAN's_highest_valence_state,_or_lies_under_it": "Ga with 3 O (and gains 0.65 e), Zn with 3 O (and gains 0.36 e)", "closest_of_those_metals": "Ga–Zn at 2.65 Å, against 3.28 in the perfect film"}}, "search": "14 relaxations at neighbouring places, 16 NEBs and 17 saddles", "ionising": "It can give electrons to the conduction band. In r²SCAN the lowest such way found has its top 1.05 eV over the start. That is only an upper bound, and has no rate, since the band lies well over its true edge at this k-point. That way is lower than any hop that was found at this charge, so in r²SCAN it would probably ionise first.", "hops": [{"hop": "the vacancy moves", "saddles_on_the_way": 1, "film's_change": {"furthest_move": "O by 2.32 Å", "move_over_0.5_Å": "3 O and 3 Zn", "bonds_broken": "3 In–O and 3 Zn–O", "bonds_made": "2 In–O and 3 Zn–O"}, "saddle": {"its_unstable_mode_moves_most": "O", "moving_O's_metals": "Ga at 1.89 Å (3 O), Zn at 1.96 Å (4 O), In at 2.29 Å (6 O), Zn at 2.35 Å (4 O)", "atoms_within_3.5_Å_of_the_moving_O_xyz": "O 0.00 0.00 0.00; Ga -0.43 1.42 1.17; Zn 1.72 -0.91 0.24; In -1.04 -0.81 -1.88; Zn -1.67 -0.99 1.31; O -2.54 -0.49 -0.38; O -0.94 1.35 -2.39; O 1.35 -2.69 -0.27; O -2.09 2.15 0.68; O 2.54 0.15 1.83; O 0.75 2.86 1.12; Zn -2.65 1.60 -1.19; O 3.30 0.03 -0.53; In 0.96 0.42 3.23; Zn -0.33 -3.41 0.21; In 0.97 2.38 -2.28; O 0.50 -1.72 -2.93", "imaginary_wavenumber_cm⁻¹": 86}, "end": {"trapped_electrons": {"of_the_highest_filled_level": "Ga with 3 O has 14% (and gains 0.67 e), Zn with 3 O has 10% (and gains 0.25 e), In with 4 O has 8% (and gains 0.35 e)", "closest_of_those_metals": "Ga–Zn at 2.72 Å, against 3.07 in the perfect film"}, "metals_about_the_emptied_site": "InGaZn2"}, "end_over_the_start_eV": {"r²SCAN": -0.1, "HSE06": -0.15, "DD-PBE0": -0.15, "HISS": -0.17, "HSE06, relaxed": -0.15}, "barrier_eV": {"r²SCAN": 1.3, "HSE06": 1.31, "DD-PBE0": 1.32, "HISS": 1.39, "HSE06, relaxed": 1.31}, "barrier's_range_across_methods": {"eV": 0.09, "percent_of_their_mean": 6}, "zero-point_change_eV": -0.01, "rates": {"100 °C": {"prefactor_THz": 19.0, "log10_of_the_rate_per_second": {"r²SCAN": -4.3, "HSE06": -4.4, "DD-PBE0": -4.5, "HISS": -5.5, "HSE06, relaxed": -4.4}, "range_in_decades": 1.2}, "250 °C": {"prefactor_THz": 19.0, "log10_of_the_rate_per_second": {"r²SCAN": 0.7, "HSE06": 0.7, "DD-PBE0": 0.6, "HISS": -0.1, "HSE06, relaxed": 0.7}, "range_in_decades": 0.8}, "400 °C": {"prefactor_THz": 20.0, "log10_of_the_rate_per_second": {"r²SCAN": 3.5, "HSE06": 3.5, "DD-PBE0": 3.4, "HISS": 2.9, "HSE06, relaxed": 3.5}, "range_in_decades": 0.6}}}]}], "note_on_the_runs": "A run of rough relaxations has up to four, with the time of all and the steps of the longest.", "run_times": ["rough r²SCAN relaxations of a search, in our DFT code, 18 runs (161 atoms): 71 to 505 s each on 8 vCPUs (AMD EPYC).", "rough r²SCAN bands, with their saddles and descents, in our DFT code, 106 runs (161 atoms): 111 to 2,229 s each on 8 vCPUs (AMD EPYC, Intel Xeon).", "r²SCAN saddle search and single point, in our DFT code, 5 runs (161 atoms): 171 to 365 s each on 8 vCPUs (AMD EPYC).", "single points in HSE06, DD-PBE0, HISS, with the search for lower states, in our DFT code, 4 runs (161 atoms): 39 to 57 s each on one H100.", "HSE06 saddle search and single point, in our DFT code, 2 runs (161 atoms): 32 to 55 s each on one H100.", "r²SCAN relaxation and single point, in our DFT code, 4 runs (161 atoms): 158 to 267 s each on 8 vCPUs (AMD EPYC, Intel Xeon).", "HSE06 relaxation and single point, in our DFT code, 2 runs (161 atoms): 25 to 28 s each on one H100.", "the whole cell's rough r²SCAN force constants, by finite differences, in our DFT code, 4 runs (161 atoms): 153 to 165 s each on one H200.", "the whole cell's rough r²SCAN force constants, by finite differences, in our DFT code, 3 runs (161 atoms): 177 to 199 s each on one H100.", "single points in HSE06, DD-PBE0, HISS, with the search for lower states, in our DFT code, 4 runs (161 atoms): 36 to 87 s each on one H200.", "HSE06 saddle search and single point, in our DFT code, 2 runs (161 atoms): 27 to 28 s each on one H200.", "HSE06 relaxation and single point, in our DFT code, 2 runs (161 atoms): 19 to 22 s each on one H200.", "single points in r²SCAN, HSE06, DD-PBE0, HISS, with the search for lower states, in our DFT code, 2 runs (161 atoms): 39 to 53 s each on one H100."]}